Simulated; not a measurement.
{"formula": "RaFeIO6", "space_group": "P312", "property": "effective masses", "method": {"name": "r²SCAN without spin–orbit coupling or phonons, as the bare bands' conductivity masses, averaged over each edge's carriers at 300 K", "program": "The DFT code and BoltzTraP2 26.3.1"}, "notes": ["A carrier's mass is the harmonic mean over directions.", "The distance to the next band is the least at one k-point, among the states within 0.1 eV of the edge.", "The masses are averaged over magnetic domains.", "The moments are held in their order, which a real crystal may have lost at 300 K. Another order, even of nearly the same energy, can halve or double a heavy mass.", "The remaining notes are on the crystal's structure and ground state.", "Nearly all the compounds of Ra from which the hull is built are copies of like elements' compounds, so a missing competing phase is likelier than usual.", "r²SCAN can choose the wrong magnetic order, or give one to a crystal that really has none."], "caution": "Some of these results are doubtful; see the notes after them.", "structure": {"cell": {"a": 5.255, "c": 5.933}, "sites": [["Ra", "1a", 0, 0, 0], ["Fe", "1d", "1/3", "2/3", 0.5], ["I", "1f", "2/3", "1/3", 0.5], ["O", "6l", 0.3973, 0.0198, 0.6834]], "relaxed_in": "r²SCAN", "starting_structure": "a guess, made by putting other elements into another crystal's structure, with its cell estimated from like compounds, by learned potentials and a fit to DFT's volumes"}, "values": {"electron_mass_mₑ": 2.5, "electron_masses_by_direction_mₑ": {"in the ab plane": 1.9, "along c": 6.6}, "electron_density_of_states_mass_mₑ": 2.3, "effective_density_of_conduction_states_at_300_K_per_cm3": 8.7e+19, "distance_to_the_next_conduction_band_of_its_spin_eV": 0.39, "hole_mass_mₑ": 12, "hole_masses_by_direction_mₑ": {"in the ab plane": 10, "along c": 20}, "hole_density_of_states_mass_mₑ": 14, "effective_density_of_valence_states_at_300_K_per_cm3": 1.3e+21, "distance_to_the_next_valence_band_of_its_spin_eV": 0.08}, "ground_state": {"method": "r²SCAN", "program": "dft", "energy_above_hull_meV_per_atom": 0, "magnetic_order": "antiferromagnetic"}, "notes_on_the_results": {"notes": ["The gap of these bands, 1.49 eV, is well under HSE06's, 3.24, but HSE06 can overstate the gaps of such compounds, so either may be the nearer.", "The magnetic cell is twice as large as the crystal's primitive cell. That folds the bands, so the next band can be the same one, brought from another wavevector.", "The remaining notes are on the crystal's structure and ground state.", "A non-collinear magnetic order, of which none was calculated, is likely to be lower.", "Without a U, the gap in r²SCAN of a compound with moments on an open d shell can be several times too narrow."], "on_the_method": {"known_error": "We have no test on magnets or on bands as narrow as its holes', whose masses depend strongly on the functional, and whose real carriers often hop as small polarons."}}, "run_times": {"this_property": ["r²SCAN single point with band energies, 6 runs (18 atoms, 192 k-points, spin-polarised): from 43 s (bands at 1 k-point) to 4.7 min (bands at 320 k-points) on 16 vCPUs (Intel Xeon), summing to 14 min.", "BoltzTraP2, band interpolation and Boltzmann transport (18 atoms, 8 bands, 350 irreducible k-points): 5 s on 4 vCPUs (AMD EPYC).", "Together these used 3.8 vCPU-hours."]}}